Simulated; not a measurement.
{"subject": "Segregation of P to the Σ3 (112)[1-10] symmetric tilt boundary of Rh (fcc)", "series": ["Guests at the Σ3 (112)[1-10] symmetric tilt boundary of Rh (fcc), in which the guest changes", "P at the grain boundaries of Rh (fcc), in which the boundary changes", "P at the Σ3 (112)[1-10] symmetric tilt boundary of fcc metals, in which the host changes"], "method": "Plane-wave PAW r²SCAN, at a cutoff of 450 eV, with no spin–orbit coupling, zero-point energy or entropy. The periodic cell has 128 sites and one guest for every 0.71 nm² of the boundary, 8.5 Å from its images. Its size is fixed, and its second boundary, whose atoms are held, is 12.6 Å away. The learned potential PET-MAD proposed forms at the boundary from 53 starts. r²SCAN relaxed 7 of those forms, mostly the likeliest to be lowest. The perfect crystal, in a cell of 108 sites, was searched likewise. The starts had the guest both on sites and in holes, and an atom that it replaces goes to the perfect crystal. A guest beside a vacancy wasn't tried, and a large one may lie lower there. Relaxations ran to 0.015 eV/Å, looser than the program's default, on 5 k-points with a Gaussian smearing of 0.25 eV. Each energy is a single point on 33 k-points, at a smearing of 0.15 eV, with a search for lower electronic states, extrapolated to no smearing. In those the program solves a few k-points and interpolates to the rest, which isn't its default, and the search's trials take a coarser mesh. The other cells' meshes are about as dense. The other methods are such single points on r²SCAN's lowest structures, scaled to their own volume of Rh: PBEsol (360 eV, lengths × 0.9943) and RPBE (360 eV, lengths × 1.0142). Neighbours are an element's atoms up to 1.25 times as far as its nearest. A segregation energy is a form's energy less that of the guest's lowest form in the perfect crystal, so a negative one means that the boundary binds it. Whether the guest would dissolve or precipitate isn't tested.", "known_errors": "In our tests on 14 cases in metals, twice the area moved the lowest segregation energy by 0.04 eV on average (6% of the mean size, and at most 0.20 eV), and the change in the work of separation by 0.05 eV on average (5% of the mean size, and at most 0.39 eV). Harder searches on other potentials found a form over 0.05 eV lower, in the bulk or at the boundary, in none of 40 random cases, and on the faces in 1 of 40.", "lab_check": "This sort missed its lab check, of segregation energies in metals. Differences between guests' enthalpies in one metal were off by 0.43 eV, or 139% of their measured size. The median of three of our higher-energy boundaries stood for a polycrystal. Ours is the lowest site's energy at 0 K, while a measurement is made hot, and averages over many sites.", "clean_boundary": {"method": "r²SCAN", "crystal": "fcc", "sigma": 3, "disorientation_deg": 60.0, "energy_J_m2": 0.969, "excess_volume_A": 0.21, "work_of_separation_J_m2": 4.25, "roomiest_hole_radius_A": 2.03, "roomiest_hole_radius_in_the_bulk_A": 1.9, "repeat_in_coincidence_cells": 1, "found_by": "A search of 2,551 trials on interatomic potentials, ranked by the learned PET-MAD, varied the grains' slide, the boundary's number of atoms and its repeat, at the crystal's composition. r²SCAN relaxed the lowest candidates, and this is the lowest of those that ended soundly, or the simplest that ties with it."}, "in_the_perfect_crystal": [{"form": "in place of Rh", "r²SCAN": {"site_without_the_guest": {"neighbours": "12 Rh at a mean 2.69 Å", "Voronoi_volume_A3": 13.7}, "guest_to_neighbours_A": {"Rh": [2.5, 2.52, 2.52, 2.54, 2.65, 2.65, 2.69, 2.69, 2.81, 2.82, 2.83, 2.85]}, "guest_Voronoi_volume_A3": 13.4, "largest_move_of_the_host_A": 0.03, "guest_Bader_charge_e": -0.08}}, {"form": "interstitial", "r²SCAN": {"nearest_site_of_the_clean_cell_A": 1.9, "guest_to_neighbours_A": {"Rh": [2.15, 2.15, 2.15, 2.15, 2.15, 2.15]}, "guest_Voronoi_volume_A3": 9.9, "largest_move_of_the_host_A": 0.25, "guest_Bader_charge_e": 0.57, "above_the_lowest_eV": 1.03}}], "at_the_boundary": [{"form": "interstitial, 0.5 Å from the plane", "such_places_per_nm2": 11.31, "r²SCAN": {"nearest_site_of_the_clean_cell_A": 1.95, "guest_to_neighbours_A": {"Rh": [2.19, 2.2, 2.2, 2.31, 2.31, 2.36, 2.36]}, "guest_Voronoi_volume_A3": 10.5, "largest_move_of_the_host_A": 0.24, "guest_Bader_charge_e": 0.26, "segregation_energy_eV": -1.41}}, {"form": "in place of Rh, 1.4 Å from the plane", "such_places_per_nm2": 11.31, "r²SCAN": {"site_without_the_guest": {"neighbours": "11 Rh at a mean 2.65 Å", "Voronoi_volume_A3": 13.8}, "guest_to_neighbours_A": {"Rh": [2.47, 2.47, 2.53, 2.54, 2.56, 2.57, 2.59, 2.59, 2.67, 2.78, 2.79]}, "guest_Voronoi_volume_A3": 12.8, "largest_move_of_the_host_A": 0.17, "guest_Bader_charge_e": -0.08, "segregation_energy_eV": -0.75}}, {"form": "in place of Rh, 0.5 Å from the plane", "such_places_per_nm2": 11.31, "r²SCAN": {"site_without_the_guest": {"neighbours": "10 Rh at a mean 2.65 Å", "Voronoi_volume_A3": 14.6}, "guest_to_neighbours_A": {"Rh": [2.41, 2.48, 2.49, 2.53, 2.54, 2.6, 2.61, 2.76, 2.76, 2.94]}, "guest_Voronoi_volume_A3": 13.7, "largest_move_of_the_host_A": 0.14, "guest_Bader_charge_e": -0.06, "segregation_energy_eV": -0.73}}, {"form": "in place of Rh, 2.0 Å from the plane (the roomiest site)", "such_places_per_nm2": 11.31, "r²SCAN": {"site_without_the_guest": {"neighbours": "11 Rh at a mean 2.70 Å", "Voronoi_volume_A3": 14.8}, "guest_to_neighbours_A": {"Rh": [2.48, 2.49, 2.51, 2.54, 2.54, 2.68, 2.69, 2.86, 2.86, 2.87, 2.99]}, "guest_Voronoi_volume_A3": 14.2, "largest_move_of_the_host_A": 0.1, "guest_Bader_charge_e": -0.1, "segregation_energy_eV": -0.17}}, {"form": "in place of Rh, 2.8 Å from the plane (the tightest site)", "such_places_per_nm2": 11.31, "r²SCAN": {"site_without_the_guest": {"neighbours": "12 Rh at a mean 2.68 Å", "Voronoi_volume_A3": 13.6}, "guest_off_that_site_A": 0.41, "guest_to_neighbours_A": {"Rh": [2.41, 2.41, 2.41, 2.42, 2.6, 2.6, 2.7, 2.7, 2.99, 2.99]}, "guest_Voronoi_volume_A3": 13.2, "largest_move_of_the_host_A": 0.11, "guest_Bader_charge_e": -0.03, "segregation_energy_eV": -0.04}}, {"form": "near a site of Rh, whose atom it has pushed into a hole, 1.9 Å from the plane", "such_places_per_nm2": 11.31, "r²SCAN": {"site_without_the_guest": {"neighbours": "11 Rh at a mean 2.65 Å", "Voronoi_volume_A3": 13.8}, "guest_off_that_site_A": 0.73, "guest_to_neighbours_A": {"Rh": [2.15, 2.24, 2.24, 2.26, 2.26]}, "guest_Voronoi_volume_A3": 11.5, "largest_move_of_the_host_but_for_the_pushed_atom_A": 0.59, "guest_Bader_charge_e": 0.29, "segregation_energy_eV": 0.03}}], "lowest_form": {"segregation_energy_eV": {"r²SCAN": -1.41, "PBEsol": -1.29, "RPBE": -1.4}, "agreement": "The methods agree on the sign. In r²SCAN, PBEsol and RPBE the boundary binds the guest. They span 0.12 eV, or 9% of the largest."}, "cohesion": {"method": "The cell is parted at the weakest cut that was found for the clean boundary (others may be as weak) by 13 Å of vacuum, with a dipole correction, and relaxed. The change in the work of separation is the guest's energy on the faces less that in its lowest form at the boundary (Rice and Wang's measure), so a positive one strengthens it and a negative one embrittles it. This is ideal brittle parting, with no plasticity, and it matters only as far as the guest gathers there. r²SCAN relaxed 4 of the potential's forms on the faces.", "lab_check": "This sort passed its lab check, of the sign of a guest's effect on cohesion in metals. Most of those measurements are loose, and the size of the change is unchecked.", "with_the_guest_in_its_lowest_form_on_or_just_under_either_face": {"form": "added, 0.4 Å beyond the outermost plane of a face", "r²SCAN": {"guest_to_neighbours_A": {"Rh": [2.29, 2.29, 2.39, 2.4, 2.55]}, "largest_move_of_the_host_A": 0.18, "guest_Bader_charge_e": -0.01, "change_in_work_function_eV": 0.11, "segregation_energy_eV": -2.51}, "change_in_work_of_separation_eV_per_guest": {"r²SCAN": -1.11, "PBEsol": -1.14, "RPBE": -0.91}, "at_this_coverage": {"r²SCAN": {"J_m2": -0.25, "percent_of_the_clean_work": -5.9}}, "agreement": "The methods agree on the sign. In r²SCAN, PBEsol and RPBE it lowers the work of separation of the boundary. They span 0.23 eV, or 20% of the largest."}, "with_the_guest_left_where_that_cut_finds_it": {"form": "added, 0.4 Å beyond the outermost plane of a face", "r²SCAN": {"guest_to_neighbours_A": {"Rh": [2.29, 2.29, 2.39, 2.39, 2.55]}, "largest_move_of_the_host_A": 0.18, "guest_Bader_charge_e": -0.01, "change_in_work_function_eV": 0.11, "segregation_energy_eV": -2.51}, "change_in_work_of_separation_eV_per_guest": {"r²SCAN": -1.11, "PBEsol": -1.14, "RPBE": -0.91}, "at_this_coverage": {"r²SCAN": {"J_m2": -0.25, "percent_of_the_clean_work": -5.9}}, "agreement": "The methods agree on the sign. In r²SCAN, PBEsol and RPBE it lowers the work of this parting, which isn't the easiest. They span 0.23 eV, or 20% of the largest."}}, "structure": {"about": "The lowest form at the boundary, relaxed in r²SCAN, in Å, from the guest outwards. The boundary is normal to z.", "cell": [[5.375, 6.583, 0.0], [-5.375, 6.583, 0.0], [0.0, 0.0, 25.238]], "atoms": "P 0.00 0.00 0.00; Rh 0.00 0.82 2.03; Rh -1.43 -0.41 -1.62; Rh 1.43 -0.41 -1.62; Rh -1.41 -1.51 1.03; Rh 1.41 -1.51 1.03; Rh 1.37 1.92 -0.01; Rh -1.37 1.92 -0.01; Rh 0.00 -2.62 -0.90; Rh 0.00 1.83 -2.38; Rh -2.71 0.70 1.87; Rh 2.71 0.70 1.87; Rh 0.00 -1.51 3.36; Rh -2.71 -2.60 -0.92; Rh 2.72 -2.60 -0.92; Rh 0.00 -0.38 -3.94; Rh -2.71 1.81 -2.38; Rh 2.71 1.81 -2.38; Rh -1.37 2.95 2.50; Rh 1.37 2.95 2.50; Rh 0.00 4.02 -0.90; Rh -1.34 -2.57 -3.21; Rh 1.35 -2.57 -3.21; Rh -4.04 -0.36 -1.52; Rh 4.04 -0.36 -1.52; Rh 4.04 -1.44 1.01; Rh -4.04 -1.44 1.01; Rh -1.37 0.70 4.19; Rh 1.37 0.70 4.19; Rh -2.68 -1.49 3.33; Rh 2.69 -1.49 3.33; Rh -1.33 -3.68 2.50; Rh 1.33 -3.68 2.50; Rh -2.70 -0.37 -3.94; Rh 2.71 -0.37 -3.94; Rh -1.35 -4.71 -0.06; Rh 1.35 -4.72 -0.06; Rh -1.34 1.81 -4.69; Rh 1.34 1.81 -4.69; Rh -1.34 4.02 -3.20; Rh 1.34 4.02 -3.20; Rh 0.00 -4.78 -2.36; Rh 0.00 2.90 4.84; Rh -4.04 0.71 4.15; Rh 4.04 0.71 4.15; Rh -1.35 -1.49 5.66; Rh 1.35 -1.49 5.66; Rh 0.00 5.10 3.32; Rh 0.00 -2.59 -5.51; Rh 0.00 -3.69 4.85; Rh 0.00 -5.89 1.82; Rh -2.69 2.90 4.85; Rh 2.69 2.90 4.85; Rh -1.35 -0.38 -6.22; Rh 1.35 -0.38 -6.22; Rh 0.00 0.70 6.46; Rh -2.69 -2.59 -5.51; Rh 2.69 -2.59 -5.51; Rh 0.00 4.00 -5.51; Rh -1.34 -4.78 -4.70; Rh 1.34 -4.78 -4.70; Rh -2.70 0.70 6.47; Rh 2.70 0.70 6.47; Rh -4.03 -1.49 5.65; Rh 4.04 -1.49 5.65; Rh 0.00 1.81 -7.01; Rh 0.00 6.20 -3.90; Rh -4.04 -0.39 -6.24; Rh 4.04 -0.39 -6.24; Rh -2.69 1.80 -7.01; Rh 2.69 1.80 -7.01; Rh -1.34 2.90 7.16; Rh 1.35 2.90 7.16; Rh 0.00 -1.49 7.97; Rh -1.34 -3.68 7.17; Rh 1.34 -3.68 7.17; Rh -1.34 -2.59 -7.82; Rh 1.35 -2.59 -7.82; Rh 0.00 -4.78 -7.01; Rh 0.00 -0.40 -8.51; Rh -2.69 -1.49 7.97; Rh 2.69 -1.49 7.97; Rh 0.00 -5.89 6.46; Rh -1.34 3.99 -7.83; Rh 1.35 3.99 -7.83; Rh -1.34 0.70 8.78; Rh 1.35 0.70 8.78; Rh -2.68 -0.41 -8.52; Rh 2.69 -0.40 -8.52; Rh 0.00 5.09 7.97; Rh -1.34 1.80 -9.34; Rh 1.35 1.80 -9.34; Rh -4.03 0.69 8.78; Rh 4.04 0.69 8.78; Rh 0.00 2.88 9.46; Rh 0.00 -3.70 9.47; Rh -2.68 2.88 9.46; Rh 2.69 2.88 9.46; Rh -1.34 -1.49 10.29; Rh 1.35 -1.49 10.29; Rh 0.00 -2.62 -10.17; Rh 0.00 6.18 -8.52; Rh -1.34 -4.78 -9.34; Rh 1.35 -4.78 -9.34; Rh -2.68 -2.62 -10.17; Rh 2.69 -2.62 -10.17; Rh -1.34 -0.39 -10.80; Rh 1.35 -0.39 -10.80; Rh 0.00 3.97 -10.17; Rh 0.00 0.67 11.12; Rh -4.03 -1.49 10.29; Rh 4.03 -1.49 10.29; Rh -2.68 0.67 11.12; Rh 2.69 0.67 11.12; Rh -4.03 -0.39 -10.80; Rh 4.03 -0.39 -10.80; Rh 0.00 1.73 -11.61; Rh -2.68 1.73 -11.61; Rh 2.69 1.73 -11.61; Rh -1.34 2.90 11.75; Rh 1.35 2.90 11.75; Rh -1.34 -3.68 11.75; Rh 1.35 -3.68 11.75; Rh 0.00 -4.85 -11.61; Rh 0.00 -5.91 11.12; Rh 0.00 -1.56 12.56; Rh -2.68 -1.56 12.56; Rh 2.69 -1.56 12.56; Rh 0.00 5.03 12.56"}, "run_times": ["relaxations with the learned potential PET-MAD, which propose the guest's sites, 3 runs (108 to 128 atoms): 115 to 250 s each on 16 vCPUs (AMD EPYC, Intel Xeon).", "r²SCAN relaxation, 14 runs (108 to 129 atoms): 100 to 859 s each on 8 vCPUs (AMD EPYC, Intel Xeon).", "r²SCAN single point, with a search for lower electronic states, in the DFT code, 3 runs (108 to 128 atoms): 33 to 144 s each on one H200.", "r²SCAN single point, with a search for lower electronic states, in the DFT code (109 atoms): 35 s on one H100.", "PBEsol stresses of the perfect crystal, for its lattice, in the DFT code (1 atoms): 6 s on 16 vCPUs (AMD EPYC).", "PBEsol single point, with a search for lower electronic states, in the DFT code, 2 runs (108 atoms): 144 to 214 s each on 8 vCPUs (AMD EPYC).", "RPBE stresses of the perfect crystal, for its lattice, in the DFT code (1 atoms): 5 s on 16 vCPUs (AMD EPYC).", "RPBE single point, with a search for lower electronic states, in the DFT code, 2 runs (108 atoms): 247 to 356 s each on 8 vCPUs (AMD EPYC).", "r²SCAN single point, with a search for lower electronic states, in the DFT code, 9 runs (128 to 129 atoms): 677 to 2,136 s each on 16 vCPUs (AMD EPYC, AMD EPYC 9755, Intel Xeon).", "PBEsol single point, with a search for lower electronic states, in the DFT code, 4 runs (128 to 129 atoms): 370 to 933 s each on 16 vCPUs (AMD EPYC, Intel Xeon).", "PBEsol single point, with a search for lower electronic states, in the DFT code (128 atoms): 25 s on one H200.", "RPBE single point, with a search for lower electronic states, in the DFT code, 4 runs (128 to 129 atoms): 544 to 957 s each on 16 vCPUs (AMD EPYC, Intel Xeon).", "RPBE single point, with a search for lower electronic states, in the DFT code (128 atoms): 21 s on one H200.", "r²SCAN relaxation, 7 runs (127 to 129 atoms): 310 to 1,071 s each on 16 vCPUs (AMD EPYC, Intel Xeon)."]}